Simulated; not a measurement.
{"material": "amorphous Si₇₀Mg₂₅Y₅ oxide", "family": "silicate, aluminate and oxynitride glasses", "design": {"Al": 0, "Mg": 25, "Sr": 0, "La": 0, "Y": 5, "Sc": 0, "Ta": 0, "Ti": 0, "nitrogen": 0}, "nominal_atomic_percent": {"Si": 25.69, "Mg": 9.17, "Y": 1.83, "O": 63.3}, "method": "One small cell of this glass, which a learned potential quenched from the melt. r²SCAN in the DFT code relaxed the atoms without spin, in a cell whose volume the potential had set, and HSE06 was run on the result. A gap lies between a cell's highest filled and lowest empty levels at Γ, so tail and defect states count. The formation energy is from the elements' crystals and O₂ and N₂ molecules, with no correction. The quench is many orders of magnitude faster than any real melt's, and the glass has no hydrogen or pores, so a deposited film may be denser or lighter. This composition may crystallise or unmix when it is really melted.", "check_against_measurements": "None of these values has been checked against measurements.", "atoms_in_the_cell": {"Mg": 7, "O": 50, "Si": 20, "Y": 2}, "shows_crystalline_order": false, "formation_energy_ev_per_atom": -2.985, "r2scan_gap_ev": 3.913, "hse06_gap_ev": 4.982, "relaxation": {"converged": true, "steps": 8, "energy_change_ev": -0.109, "largest_force_left_ev_per_angstrom": 0.027}, "structure_from_the_learned_potential": {"cubic_cell_side_angstrom": 10.347, "positions_angstrom": {"Mg": [[3.719, 6.135, 3.077], [6.11, 5.704, 9.427], [7.57, 0.493, 8.507], [7.239, 2.123, 5.785], [5.625, 2.847, 3.68], [6.564, 0.878, 0.869], [10.168, 10.054, 0.212]], "O": [[8.329, 2.55, 7.352], [2.737, 7.461, 6.56], [0.383, 0.856, 4.308], [4.408, 4.44, 2.461], [6.561, 9.355, 9.664], [4.129, 9.514, 0.426], [1.715, 2.564, 2.882], [10.076, 3.442, 4.357], [7.99, 6.482, 9.567], [0.681, 6.565, 2.302], [7.643, 2.489, 3.932], [8.612, 0.935, 0.615], [4.216, 8.521, 8.395], [1.676, 9.376, 7.817], [0.718, 8.613, 3.999], [9.413, 5.021, 7.918], [6.313, 1.653, 9.438], [5.895, 3.642, 5.654], [5.428, 7.225, 0.049], [2.014, 2.636, 5.444], [9.96, 9.526, 6.191], [0.63, 2.966, 7.594], [9.618, 6.567, 4.626], [1.658, 8.492, 0.617], [5.182, 1.264, 4.65], [6.095, 9.149, 4.841], [0.72, 1.53, 0.68], [9.428, 3.165, 9.683], [2.482, 0.193, 2.019], [2.304, 4.864, 6.761], [8.6, 9.736, 4.035], [9.943, 7.568, 7.902], [3.225, 2.579, 0.807], [3.906, 9.833, 6.231], [9.296, 3.177, 1.898], [5.662, 2.348, 1.784], [9.553, 10.03, 8.71], [8.113, 4.974, 3.27], [4.39, 5.808, 5.275], [3.28, 2.623, 7.781], [0.246, 6.302, 10.059], [6.395, 0.596, 6.802], [5.658, 5.235, 7.619], [1.993, 6.203, 4.435], [7.061, 6.064, 5.461], [7.481, 7.494, 3.286], [5.119, 4.171, 10.155], [9.545, 8.365, 1.009], [6.716, 9.632, 2.176], [3.405, 7.931, 2.511]], "Si": [[8.759, 3.472, 3.378], [5.34, 0.052, 5.649], [3.127, 8.862, 7.259], [0.482, 7.37, 0.907], [0.042, 9.125, 7.679], [0.957, 2.365, 4.284], [2.848, 6.048, 5.854], [0.649, 6.997, 3.871], [8.069, 6.259, 4.221], [2.079, 3.235, 6.952], [5.068, 8.679, 9.742], [7.152, 9.125, 3.629], [9.494, 3.394, 8.071], [5.787, 5.205, 6.024], [9.451, 6.339, 8.854], [9.529, 2.245, 0.629], [10.096, 9.774, 4.626], [4.619, 3.433, 1.174], [2.981, 9.067, 1.495], [2.117, 1.713, 1.589]], "Y": [[7.427, 7.927, 0.876], [5.303, 2.912, 8.221]]}}, "structure_relaxed_by_dft": {"cubic_cell_side_angstrom": 10.347, "positions_angstrom": {"Mg": [[3.718, 6.147, 3.081], [6.072, 5.716, 9.389], [7.506, 0.436, 8.467], [7.296, 2.171, 5.783], [5.597, 2.809, 3.682], [6.603, 0.921, 0.903], [10.159, 10.071, 0.241]], "O": [[8.321, 2.62, 7.346], [2.753, 7.432, 6.59], [0.343, 0.865, 4.276], [4.412, 4.481, 2.428], [6.56, 9.311, 9.666], [4.137, 9.507, 0.431], [1.737, 2.579, 2.884], [10.073, 3.434, 4.36], [7.993, 6.461, 9.575], [0.681, 6.589, 2.311], [7.662, 2.443, 3.906], [8.643, 0.94, 0.695], [4.227, 8.496, 8.405], [1.686, 9.355, 7.846], [0.723, 8.621, 4.016], [9.466, 5.027, 7.934], [6.339, 1.607, 9.445], [5.897, 3.64, 5.585], [5.41, 7.205, 0.078], [2.01, 2.596, 5.443], [9.973, 9.565, 6.214], [0.641, 2.939, 7.606], [9.605, 6.587, 4.618], [1.642, 8.521, 0.638], [5.035, 1.224, 4.552], [6.09, 9.175, 4.85], [0.744, 1.547, 0.677], [9.416, 3.147, 9.68], [2.5, 0.209, 2.019], [2.331, 4.823, 6.751], [8.592, 9.698, 4.059], [9.933, 7.59, 7.935], [3.258, 2.587, 0.804], [3.895, 9.826, 6.245], [9.331, 3.223, 1.891], [5.693, 2.394, 1.782], [9.558, 10.056, 8.725], [8.091, 4.954, 3.292], [4.375, 5.803, 5.242], [3.29, 2.553, 7.759], [0.263, 6.31, 10.073], [6.337, 0.683, 6.745], [5.652, 5.219, 7.59], [1.978, 6.21, 4.453], [7.05, 6.074, 5.462], [7.445, 7.482, 3.286], [5.141, 4.156, 10.128], [9.529, 8.359, 0.994], [6.726, 9.637, 2.179], [3.415, 7.946, 2.514]], "Si": [[8.762, 3.456, 3.375], [5.288, 0.09, 5.604], [3.134, 8.849, 7.273], [0.476, 7.389, 0.909], [0.052, 9.137, 7.706], [0.958, 2.362, 4.274], [2.85, 6.03, 5.864], [0.647, 7.011, 3.878], [8.058, 6.263, 4.22], [2.097, 3.189, 6.955], [5.063, 8.653, 9.764], [7.139, 9.124, 3.636], [9.515, 3.399, 8.078], [5.777, 5.186, 5.999], [9.461, 6.339, 8.873], [9.552, 2.257, 0.643], [10.09, 9.775, 4.638], [4.646, 3.459, 1.166], [2.987, 9.08, 1.502], [2.143, 1.731, 1.577]], "Y": [[7.404, 7.921, 0.869], [5.325, 2.872, 8.221]]}}, "run_times": ["a learned potential's quench at 7 K/ps in LAMMPS, 4 melts to a run, 4 runs (398 to 401 atoms): 2,750 to 4,533 s each on 4 vCPUs (AMD EPYC, Intel Xeon).", "a learned potential's quench of 6 small cells in LAMMPS (79 atoms): 291 s on 4 vCPUs (AMD EPYC).", "r²SCAN relaxation, 6 runs (79 atoms): 37 to 169 s each on 16 vCPUs (Intel Xeon).", "r²SCAN single point, 6 runs (79 atoms): 7 to 14 s each on 16 vCPUs (AMD EPYC, Intel Xeon).", "HSE06 single point, 6 runs (79 atoms): 14 to 46 s each on 16 vCPUs (AMD EPYC, Intel Xeon)."]}